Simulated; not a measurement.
{"series": "Pairs of Si on a site of In with a defect on a site of In in bixbyite In2O3, at the charge +1", "what_changes": "the partner", "about": "These values are gathered from the members' own records, and the series may have further members that aren't given here. A pair of members is compared in the methods that have both. The methods disagree on it if two put it in opposite orders, each by more than any stated margin, and it's otherwise too close to tell if one is within that margin. Signs are counted likewise. A percentage is null where the mean size is within the margin. Agreement between methods doesn't show that they're right.", "quantities": [{"quantity": "the relaxation volume with the Fermi level tied to the conduction band's edge, in Å³", "methods_and_checks": ["Plane-wave PAW DFT, from supercells' stresses, with each method on its own lattice. Against measurements, and as a share of their mean size, HSE06 missed the volumes of 12 dopants in Si, Ge, GaAs and diamond by 20% on average, the pressure shifts of 16 levels in Si, Ge, GaAs and InP by 19%, and the traceless dipoles of 6 defects in Si and diamond by 26%, with every clear sign right. Most of those levels' shifts are largely the band's own. No other host was checked, and so no oxide or nitride."], "members": [{"member": "Al on a site of In", "HSE06": -12.0, "DD-r²SCAN": -12.0, "r²SCAN": -12.9}, {"member": "Ga on a site of In", "HSE06": -10.9, "DD-r²SCAN": -11.0, "r²SCAN": -11.8}], "agreement": {"margin": 0.7, "all methods": {"on_each_member's_sign": {"agree": 2, "disagree": 0}, "on_each_pair's_order": {"agree": 1, "disagree": 0}}, "DD-r²SCAN against HSE06": {"on_each_member's_sign": {"agree": 2, "disagree": 0}, "on_each_pair's_order": {"agree": 1, "disagree": 0}, "mean_difference": -0.05, "mean_absolute_difference_as_percent_of_the_mean_size": 0.4, "mean_absolute_difference_in_changes_between_members_as_percent_of_their_mean_size": 9.1}, "r²SCAN against HSE06": {"on_each_member's_sign": {"agree": 2, "disagree": 0}, "on_each_pair's_order": {"agree": 1, "disagree": 0}, "mean_difference": -0.9, "mean_absolute_difference_as_percent_of_the_mean_size": 7.9, "mean_absolute_difference_in_changes_between_members_as_percent_of_their_mean_size": 0.0}}}]}